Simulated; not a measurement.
{"property": "binding of a point defect to a dislocation", "host": "Ru", "host_structure": "hcp", "dislocation": "prismatic ⟨a⟩ edge dislocation", "burgers_vector": "1/3⟨11-20⟩, 2.69 Å long", "line": "[0001]", "glide_plane": "{1-100}", "defect": "Hf in place of Ru", "series": ["Substitutes for Ru, and its vacancy, at the prismatic ⟨a⟩ edge dislocation in Ru, by defect", "Hf in place of Ru at the dislocations of Ru, by dislocation", "Substitutional Hf at the prismatic ⟨a⟩ edge dislocation in hcp elements, by host"], "definition": "The defect's energy in the perfect crystal less that at its best place found at the core, each over the same cell without it, so that a positive value means attraction. The defect is defined by the atoms added and removed, and may take any shape.", "cell": "A periodic cell of 648 atoms, 8.5 Å long along the line, has two straight dislocations of opposite sign. Each lies 21 Å from the nearest other, and the cell was strained to cancel its mean normal stresses across the line, which leaves shear stresses of up to 0.3 GPa. Like dislocations repeat every 37 Å on a glide plane, which makes a split or spread core narrower than a lone one. One dislocation takes the defect.", "method": "Plane-wave PAW DFT in our DFT code, at 0 K, with no vibrations or spin–orbit coupling. Every run has a cutoff of 330 eV (the middle of its fade, and below the program's default for many elements), with our DFT code's larger frozen core for Ru, and Gaussian smearing of 0.25 eV. PBEsol relaxed the structures, at its own lattice. The values in r²SCAN and RPBE are single points on those, scaled to each one's own volume. Each supercell's energy follows our DFT code's search for lower electronic states, magnetic ones included. The reference is a perfect supercell of 256 atoms with the same length along the line. Forces are under 0.02 eV/Å, with the atoms over 11 Å across the line from the defect held, on a 1×1×2 k-mesh that is shifted by a quarter step. Half-shifted meshes of 2×2×7 and 3×3×7 in the two cells, run from the same moments with no new search, change PBEsol's binding by -0.10 eV, which is added to each method's value. They also decide between places within 0.08 eV.", "search": "At the core the learned potential PET-MAD made 47 relaxations, from unlike sites and from random leaps. DFT relaxed 5 structures: the lowest of those and some sites picked for their strain or bonding. The perfect crystal was searched likewise, with 1 in DFT.", "known_errors": "This kind of calculation narrowly missed its check against measurements. r²SCAN gave 9 of 13 bindings within a factor of 1.5 (median error 18%), while H in Al, N in Fe, O in Ta and Ag in Al were 36 to 70% too weak. Differences between like cases had 13 of 16 signs right, but a median error of 53%, where 50% was allowed. That covers only the hosts Al, Fe, Ni, Cu, Ag, Ta and W. In a test with embedded-atom potentials, this cell bound a vacancy 27% more strongly in Mg and 57% more strongly in Zr than a cell over twice as wide. In 5 DFT repeats, a line at least half as long again changed the binding by 0.015 eV (3%) on average. In 11 random cases, a search twice as wide and from another seed changed none by over 0.03 eV (3%). On nine bindings in Al, Cu, Mo and W, eight of them in smaller cells, r²SCAN in VASP differed by 0.012 eV (2%) on average, and by at most 0.035 eV (9%). On 27 in Al, Nb and Ta it differed by 0.029 eV (4%) on average, and most for Fe, whose moments differed too: by 0.12 eV (14%) in Ta, and by 0.23 eV in Nb, where our DFT code found no binding. In 58 tests of r²SCAN, PBEsol and RPBE on small cells, these settings gave forces within 0.5% of those at 600 eV with the default cores.", "binding_energy_eV": {"PBEsol": 2.21, "r²SCAN": 2.16, "RPBE": 2.04}, "agreement": "All find attraction. They span 0.17 eV, or 8% of their mean size.", "by_place": {"about": "PBEsol's binding at each unlike place that it relaxed, on the relaxations' mesh, plus the finer meshes' change of the best place's binding. So the other rows can be 0.1 eV off.", "columns": ["x from the core's middle (Å)", "y", "the clean site's volume (% over the crystal's)", "nearest atoms", "binding (eV)"], "rows": [[-0.9, 1.4, 21.2, "14 Ru at 2.69–3.33 Å", 2.21], [2.0, 1.4, 13.3, "12 Ru at 2.69–3.25 Å", 1.86], [0.6, 2.0, 11.1, "11 Ru at 2.52–3.13 Å", 1.41], [16.1, 0.2, 0.0, "12 Ru at 2.69–2.75 Å", 0.0, "between the dislocations"], [0.5, -3.7, -5.0, "12 Ru at 2.62–2.72 Å", -0.58]]}, "structures_in_PBEsol": {"about": "Of the main states. Atoms are given in Å from the guest, with z along the line, and at the core y normal to {1-100}. The crystal's nearest neighbours are 2.66 Å apart. A Löwdin charge depends on its basis, and suits only a comparison of the two places.", "clean_core": {"atoms_unlike_the_crystal's_by_common_neighbour_analysis_in_4.25_ang_of_line": {"bcc": 1, "other": 9}}, "at_the_core": {"ang_from_the_core's_middle": 1.6, "side": "away from the extra half-plane (stretched)", "clean_site's_Voronoi_volume_percent_over_the_crystal's": 21.2, "nearest_atoms": "14 Ru at 2.69–3.33 Å", "ang_off_its_site": 0.23, "host_atoms_that_moved_over_0.3_bonds": 0, "Lowdin_charge_e": 0.12, "moment_added_to_the_cell_muB": 0.0, "atoms": ["Hf 0.00 0.00 0.00", "Ru 0.10 -2.69 0.00", "Ru -1.68 2.12 0.00", "Ru 1.78 2.05 0.00", "Ru -1.82 0.59 -2.16", "Ru -1.83 0.59 2.16", "Ru 1.89 0.54 2.16", "Ru 1.89 0.54 -2.16", "Ru -1.10 -1.79 -2.17", "Ru -1.10 -1.79 2.17", "Ru 1.32 -1.75 2.14", "Ru 1.32 -1.76 -2.14", "Ru -3.30 -0.14 0.00", "Ru 0.06 2.60 -2.09", "Ru 0.06 2.60 2.09", "Ru 3.45 -0.18 0.00", "Ru -2.40 -2.57 0.00", "Ru 2.60 -2.61 0.00"]}, "in_the_perfect_crystal": {"nearest_atoms": "12 Ru at 2.69–2.75 Å", "ang_off_its_site": 0.0, "host_atoms_that_moved_over_0.3_bonds": 0, "Lowdin_charge_e": -0.04, "moment_added_to_the_cell_muB": 0.0, "atoms": ["Hf 0.00 0.00 0.00", "Ru -1.37 -0.79 -2.17", "Ru -1.37 -0.79 2.17", "Ru 1.38 -0.79 -2.17", "Ru 0.01 1.59 -2.17", "Ru 1.38 -0.79 2.17", "Ru 0.01 1.59 2.17", "Ru 1.37 -2.38 0.00", "Ru -1.37 -2.38 0.00", "Ru -2.75 0.01 0.00", "Ru -1.38 2.38 0.00", "Ru 1.38 2.38 0.00", "Ru 2.75 0.01 0.00", "Ru 0.00 -3.10 -2.12", "Ru -2.68 1.55 -2.12", "Ru 0.00 -3.10 2.12", "Ru -2.68 1.55 2.12", "Ru 2.69 1.56 -2.12", "Ru 2.69 1.56 2.12"]}}, "run_times": ["PBEsol relaxation of the host alone in the dipole's cell, with a search for lower electronic states, in our DFT code (648 atoms): 195 s on one H200.", "a search of a defect's sites and shapes, with the learned potential PET-MAD, 2 runs (256 to 648 atoms): 149 to 318 s each on 16 vCPUs (AMD EPYC).", "PBEsol relaxation of the defect in the dipole's cell, with a search for lower electronic states, in our DFT code, 4 runs (648 atoms): 141 to 159 s each on one H200.", "PBEsol relaxation of the defect in the dipole's cell, with a search for lower electronic states, in our DFT code (648 atoms): 163 s on one H100.", "PBEsol single point of the host alone in the dipole's cell, on a finer mesh, in our DFT code (648 atoms): 81 s on one H200.", "PBEsol single point of the defect in the dipole's cell, on a finer mesh, in our DFT code (648 atoms): 95 s on one H100.", "r²SCAN single point of the defect in the dipole's cell, with a search for lower electronic states, in our DFT code (648 atoms): 276 s on one H100.", "r²SCAN single point of the host alone in the dipole's cell, with a search for lower electronic states, in our DFT code (648 atoms): 259 s on one H200.", "RPBE single point of the defect in the dipole's cell, with a search for lower electronic states, in our DFT code (648 atoms): 143 s on one H200.", "RPBE single point of the host alone in the dipole's cell, with a search for lower electronic states, in our DFT code (648 atoms): 136 s on one H200.", "PBEsol relaxation of the host alone in the perfect supercell, with a search for lower electronic states, in our DFT code (256 atoms): 602 s on 16 vCPUs (AMD EPYC).", "PBEsol relaxation of the defect in the perfect supercell, with a search for lower electronic states, in our DFT code (256 atoms): 1,573 s on 16 vCPUs (Intel Xeon).", "PBEsol single point of the host alone in the perfect supercell, on a finer mesh, in our DFT code (256 atoms): 25 s on one H200.", "PBEsol single point of the defect in the perfect supercell, on a finer mesh, in our DFT code (256 atoms): 26 s on one H200.", "r²SCAN single point of the defect in the perfect supercell, with a search for lower electronic states, in our DFT code (256 atoms): 1,967 s on 16 vCPUs (AMD EPYC).", "r²SCAN single point of the host alone in the perfect supercell, with a search for lower electronic states, in our DFT code (256 atoms): 907 s on 16 vCPUs (AMD EPYC).", "RPBE single point of the defect in the perfect supercell, with a search for lower electronic states, in our DFT code (256 atoms): 877 s on 16 vCPUs (AMD EPYC).", "RPBE single point of the host alone in the perfect supercell, with a search for lower electronic states, in our DFT code (256 atoms): 582 s on 16 vCPUs (AMD EPYC)."]}